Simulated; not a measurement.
{"formula": "LaNi9Ge2", "space_group": "I4_1/amd", "property": "plasma frequency and Fermi velocity", "method": {"name": "r²SCAN", "program": "The DFT code and BoltzTraP2 26.3.1", "known_error": "In our tests on 28 metals, its plasma frequencies missed the measured ones by 13% in the median and were mostly too high, most of all in the magnets Fe and FeSn, at 1.7 and 2.6 times the measured."}, "notes": ["BoltzTraP2 interpolated the bands from 453 irreducible k-points. The sums over the Fermi surface are at 300 K, without spin–orbit coupling. The plasma frequency is Drude's, unscreened. All electrons are taken to have one mean free path λ, which isn't calculated. Correlations that make electrons heavier are left out."], "values": {"plasma_frequency_eV": 2.56, "rms_fermi_velocity_1e5_m_per_s": 2.4, "resistivity_times_mean_free_path_1e-16_ohm_m2": 20.1, "lowest_plasma_frequency_eV": 2.05, "highest_plasma_frequency_eV": 3.36, "resistivity_times_mean_free_path_along_best_axis_1e-16_ohm_m2": 12.9, "resistivity_times_mean_free_path_along_worst_axis_1e-16_ohm_m2": 27.9}, "structure": {"origin_choice": 2, "cell": {"a": 9.899, "c": 6.258}, "sites": [["La", "4a", 0, 0.75, 0.125], ["Ni", "4b", 0, 0.25, 0.375], ["Ni", "32i", 0.1255, 0.0434, 0.1861], ["Ge", "8d", 0, 0, 0.5]], "relaxed_in": "r²SCAN", "starting_structure": "a guess, made by putting other elements into another crystal's structure, and relaxing or resizing it with learned potentials"}, "ground_state": {"method": "r²SCAN", "program": "dft", "energy_above_hull_meV_per_atom": 8, "magnetic_order": "none"}, "notes_on_the_results": {"notes": ["The plasma frequency is 2.05 eV in the ab plane and 3.36 along c, with a root mean square of 2.56. On their own k-mesh, these sums have 0.56 states per eV and atom at the Fermi level.", "The resistivity times λ is 27.9 × 10⁻¹⁶ Ω m² in the ab plane and 12.9 along c, with a harmonic mean of 20.1."]}, "run_times": {"this_property": ["r²SCAN single point with band energies, 7 runs (24 atoms, 160 k-points): from 11 s (bands at 36 k-points) to 2.0 min (bands at 453 k-points) on 16 vCPUs, summing to 8.5 min.", "BoltzTraP2, band interpolation and Boltzmann transport, 4 runs (24 atoms, 18 bands): from 4 s (84 irreducible k-points) to 5 s (453 irreducible k-points) on 4 vCPUs (AMD EPYC), summing to 18 s.", "Together these used 2.3 vCPU-hours."]}}